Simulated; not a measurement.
{"formula": "Fr2RbSbBr6", "space_group": "Fm-3m", "property": "Bader charges", "method": {"name": "r²SCAN+rVV10, with Bader's analysis of the density", "program": "our DFT code", "known_error": "In our tests on over 100 crystals, our DFT code's and VASP's mean charges of an element differed by 0.01 e in the median, and by about 0.3 e at most, in perchlorates, where our DFT code's match a calculation with all the electrons."}, "notes": ["A Bader charge is not an oxidation state: in a salt it's usually smaller, and in an alloy it also counts how the atoms share the space.", "Our own script averages the atoms' charges, and gives any maximum of the density on a bond between two like atoms of a non-metal or metalloid to those atoms.", "The values leave out spin–orbit coupling.", "The remaining notes are on the crystal's structure and ground state.", "Nearly all the compounds of Fr from which the hull is built are copies of like elements' compounds, so a missing competing phase is likelier than usual.", "The gap of a halide in r²SCAN+rVV10 is typically 25 to 35% too narrow, by our tests.", "With spin–orbit coupling a gap in r²SCAN+rVV10 is usually too narrow, so it needn't be nearer the real one than the gap without."], "structure": {"cell": {"a": 11.899}, "sites": [["Fr", "8c", 0.25, 0.25, 0.25], ["Rb", "4a", 0, 0, 0], ["Sb", "4b", 0.5, 0.5, 0.5], ["Br", "24e", 0.2663, 0, 0]], "relaxed_in": "r²SCAN+rVV10", "starting_structure": "a guess, made by putting other elements into another crystal's structure, with its cell estimated from like compounds, by learned potentials and a fit to DFT's volumes"}, "values": {"mean_charges_e": {"Fr": 0.89, "Rb": 0.81, "Sb": 1.47, "Br": -0.68}, "mean_basin_volumes_Å3": {"Fr": 50.7, "Rb": 25.5, "Sb": 19.5, "Br": 44.7}}, "ground_state": {"method": "r²SCAN+rVV10", "program": "our DFT code", "energy_above_hull_meV_per_atom": 55, "magnetic_order": "none"}, "run_times": {"this_property": ["Our DFT code, r²SCAN+rVV10 single point with Bader charges (10 atoms, 5×5×5 k-mesh): 39 s on 4 vCPUs (Intel Xeon)."]}}